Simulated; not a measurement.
{"material": "C2/c SrAl₄O₇(001) on Pnma Rb₂ZnCl₄(010)", "family": "junctions of semiconductors and insulators", "design": {"substrate": "Rb2ZnCl4", "film": "SrAl4O7", "fit": 1}, "method": "One abrupt interface between two stoichiometric slabs in vacuum, at 0 K, with the film strained to the substrate. Indices are on the axes of each space group's standard setting. Each crystal was relaxed beforehand in r²SCAN+rVV10 in VASP. The learned potential PET-MAD ranked its faces and endings, and with D3 chose the arrangement, and but for magnetic metals and some other magnets set the film's thinning and inner displacements and each slab's far face, which DFT holds as they are. r²SCAN+rVV10 in our DFT code (PAW, 480 eV, dipole correction) relaxed up to 6 Å on each side of the interface, and the same atoms of each slab alone, for up to three pairs of endings. The values are those of the pair with the highest work of separation less the cost of its two cuts, which is the potential's less what the bare slabs gain in DFT. Band edges are those of the unstrained bulk crystals in HSE06, plus any spin–orbit shift from r²SCAN in VASP, lined up by the atoms' potentials in each slab's middle, and followed to the interface along any field there.", "check_against_measurements": {"summary": "The valence offsets were compared with published measurements on 103 pairs, whatever face was measured, and the conduction offsets on 40, many of them derived from measured gaps. They were 0.91 and 0.93 eV off (root mean square). Half of the valence offsets were within 0.38 eV, but 19 missed by over 1 eV, and the worst by 3.9 eV. Sorted afterwards, those with a face that is said to be made neutral by a partly filled plane, or with a warning of a field, did no better than predicting no change, and those with a gap of over 6 eV were about 1.2 eV off. The work and the dipole are unchecked. About a fifth of the library was added after this comparison: most of its magnets, ordered alloys and semimetals, every crystal of over 24 atoms, and those with Pr, Nd or a noble gas.", "properties": {"valence offset": {"bar": "missed, with a mean error in a change of 0.92 eV, against a bar of 0.35 and 1.76 for predicting no change", "least_change_taken_as_resolved": "0.95 eV"}, "conduction offset": {"bar": "missed, with a mean error in a change of 0.70 eV, against a bar of 0.35 and 1.42 for predicting no change", "least_change_taken_as_resolved": "0.95 eV"}}}, "warnings": ["Only those faces of Rb₂ZnCl₄ that have small cells were tried, so it may have one of lower energy.", "Nothing tests how far the two crystals would react in time, or whether this interface could be grown. Other faces, endings or oxygen contents can give very different values."], "caution": "Some of these results are doubtful; see the notes after them.", "substrate": {"formula": "Rb2ZnCl4", "space_group": "Pnma", "lattice_lengths_A": [9.216, 7.102, 12.592], "face": "(010)", "cells_in_the_ending": 1, "outer_planes_before_relaxing": "Cl₂, Rb₄Zn₂Cl₄ at 1.8 Å (the cut goes through a plane of Cl₄, and leaves it partly filled, with Cl₂)", "on_the_relaxed_bare_face": "each element's outermost atom lies at a depth of 0.0 Å for Cl, 1.7 Å for Zn and 1.7 Å for Rb", "hse06_gap_eV": 5.96, "r2scan_rvv10_gap_without_spin_orbit_coupling_eV": 5.14, "spin_orbit_coupling_included": true, "bare_ionisation_energy_eV": 7.96, "bare_electron_affinity_eV": 2.0}, "film": {"formula": "SrAl4O7", "space_group": "C2/c", "lattice_lengths_A": [13.008, 9.011, 5.534], "face": "(001)", "cells_in_the_ending": 1, "outer_planes_before_relaxing": "O₂, AlO at 0.7 Å, SrAl₂O at 1.1 Å, AlO at 1.4 Å", "on_the_relaxed_bare_face": "each element's outermost atom lies at a depth of 0.0 Å for O, 0.6 Å for Sr and 0.8 Å for Al", "note": "The lattice lengths are the unstrained crystal's, and the bare levels the strained film's.", "hse06_gap_eV": 5.59, "r2scan_rvv10_gap_without_spin_orbit_coupling_eV": 4.42, "spin_orbit_coupling_included": true, "bare_ionisation_energy_eV": 7.64, "bare_electron_affinity_eV": 2.05}, "fit": "2 cells of SrAl₄O₇(001) on 1 of Rb₂ZnCl₄(010), with [010] along [100], in 116.0 Å² and 252 atoms; the film is strained by +2.3% and −3.2% in the plane and +0.4% along its normal", "values": {"valence_offset_eV": 0.58, "conduction_offset_eV": 0.21, "work_of_separation_J_per_m2": 0.66, "shortest_distance_across_A": 1.95, "interface_dipole_eV": 0.26, "alignment": "staggered (type II), with the lower conduction edge in Rb₂ZnCl₄ and the higher valence edge in SrAl₄O₇"}, "standard_errors": {}, "definitions": {"valence_offset_eV": "The film's valence edge less the substrate's.", "conduction_offset_eV": "The film's conduction edge less the substrate's.", "work_of_separation_J_per_m2": "The energy to part the interface into two relaxed slabs, with the film still strained.", "shortest_distance_across_A": "The shortest distance between an atom of the substrate and one of the film.", "interface_dipole_eV": "How far joining raises the film's levels against the substrate's, from where a common vacuum level puts them."}, "search": ["the learned potential PET-MAD, with D3's dispersion, relaxed 32 placings, and has a work of separation of 0.69 J/m² for this one", "Rb₂ZnCl₄ ends, before relaxing and in one cell of its face, in Cl₂, Rb₄Zn₂Cl₄ at 1.8 Å (the cut goes through a plane of Cl₄, and leaves it partly filled, with Cl₂)", "SrAl₄O₇ ends, before relaxing and in one cell of its face, in O₂, AlO at 0.7 Å, SrAl₂O at 1.1 Å, AlO at 1.4 Å"], "other_endings": [], "bonding": "shortest distance across 1.95 Å (O–Zn, the film's atom first); contacts within 1.17 times their covalent radii and 0.7 Å of both atoms' shortest: O–Zn 0.9 per nm² at 1.95 Å, Al–Cl 1.7 per nm² at 2.27 Å, O–Rb 3.4 per nm² at 2.70–3.22 Å, Sr–Cl 1.7 per nm² at 2.95–3.23 Å, Al–Rb 1.7 per nm² at 3.44–3.62 Å", "structure": {"cell_A": [[9.216, 0.0, 0.0], [0.0, 12.592, 0.0], [0.0, 0.0, 53.76]], "symbols": "Cl Cl Rb Rb Rb Rb Zn Zn Cl Cl Cl Cl Cl Cl Cl Cl Rb Rb Rb Rb Zn Zn Cl Cl Cl Cl Cl Cl Cl Cl Rb Rb Rb Rb Zn Zn Cl Cl Cl Cl Cl Cl Cl Cl Rb Rb Rb Rb Zn Zn Cl Cl Cl Cl Cl Cl Cl Cl Rb Rb Rb Rb Zn Zn Cl Cl Cl Cl Cl Cl Cl Cl Rb Rb Rb Rb Zn Zn Cl Cl Cl Cl Cl Cl O O O Al Al Sr O Al Al O O O O O O Al Al Sr O Al Al O O O O O O Al Al Sr O Al Al O O O O O O Al Al Sr O Al Al O O O O O O Al Al Sr O Al Al O O O O O O Al Al Sr O Al Al O O O O O O Al Al Sr O Al Al O O O O O O Al Al Sr O Al Al O O O O O O Al Al Sr O Al Al O O O O O O Al Al Sr O Al Al O O O O O O Al Al Sr O Al Al O O O O O O Al Al Sr O Al Al O O O O O O Al Al Sr O Al Al O O O O O O Al Al Sr O Al Al O O O", "substrate_atoms": 84, "positions_from_the_learned_potential_A": [[1.66, 8.37, 7.0], [6.26, 10.53, 7.0], [4.76, 4.06, 9.12], [0.15, 2.24, 9.12], [7.95, 8.19, 8.72], [3.35, 10.72, 8.73], [7.07, 11.72, 8.69], [2.46, 7.18, 8.69], [4.71, 7.32, 9.02], [0.1, 11.57, 9.02], [6.36, 1.27, 8.79], [1.75, 5.03, 8.78], [3.04, 1.6, 10.36], [7.65, 4.7, 10.36], [6.18, 10.69, 10.56], [1.56, 8.2, 10.56], [4.42, 8.47, 12.3], [9.02, 10.42, 12.3], [1.13, 5.4, 12.33], [5.74, 0.9, 12.33], [2.1, 0.91, 12.3], [6.71, 5.39, 12.3], [4.47, 5.08, 12.33], [9.08, 1.21, 12.32], [2.88, 11.38, 12.46], [7.48, 7.51, 12.47], [1.65, 8.25, 14.02], [6.26, 10.63, 14.02], [7.57, 4.34, 14.1], [2.96, 1.96, 14.1], [4.76, 4.08, 15.84], [0.16, 2.22, 15.84], [8.06, 7.33, 15.84], [3.45, 11.56, 15.84], [7.15, 11.63, 15.84], [2.54, 7.26, 15.84], [4.78, 7.39, 15.84], [0.18, 11.5, 15.84], [6.29, 1.13, 15.84], [1.68, 5.16, 15.84], [2.96, 1.96, 17.57], [7.57, 4.34, 17.57], [6.26, 10.63, 17.65], [1.65, 8.25, 17.65], [4.45, 8.51, 19.39], [9.06, 10.37, 19.39], [1.16, 5.26, 19.39], [5.77, 1.03, 19.39], [2.06, 0.97, 19.39], [6.67, 5.33, 19.39], [4.43, 5.2, 19.39], [9.04, 1.1, 19.39], [2.93, 11.46, 19.39], [7.54, 7.43, 19.39], [1.65, 8.25, 21.13], [6.26, 10.63, 21.13], [7.57, 4.34, 21.2], [2.96, 1.96, 21.2], [4.88, 4.1, 22.99], [0.16, 2.25, 22.94], [8.1, 7.4, 22.97], [3.42, 11.0, 22.8], [7.12, 11.62, 22.93], [2.66, 7.23, 22.89], [4.87, 7.45, 22.57], [0.16, 11.54, 22.74], [6.27, 1.11, 23.12], [1.8, 5.13, 22.94], [3.2, 11.76, 26.02], [7.75, 4.57, 24.75], [6.39, 10.42, 24.72], [1.89, 8.3, 24.72], [4.44, 8.8, 26.9], [0.09, 10.69, 25.87], [1.36, 5.27, 26.42], [6.21, 0.76, 26.61], [2.14, 0.7, 27.36], [6.67, 5.59, 26.48], [4.53, 5.78, 25.87], [0.27, 1.32, 26.15], [1.5, 9.4, 28.28], [7.81, 7.55, 26.65], [6.76, 3.78, 28.0], [3.49, 2.54, 27.25], [0.7, 3.1, 46.76], [1.94, 9.02, 46.58], [3.54, 2.02, 46.37], [2.14, 10.51, 45.8], [0.67, 4.78, 46.07], [8.42, 1.08, 46.09], [1.23, 6.43, 46.37], [5.17, 1.72, 46.02], [2.07, 2.6, 45.74], [8.25, 4.92, 45.45], [2.02, 4.23, 45.0], [0.84, 11.28, 44.99], [1.46, 1.53, 44.47], [5.28, 2.33, 44.2], [8.03, 1.56, 43.73], [0.38, 10.32, 43.57], [1.87, 4.6, 43.3], [3.05, 12.47, 43.35], [1.03, 6.11, 43.28], [6.39, 1.36, 43.2], [0.41, 1.83, 43.09], [3.5, 4.38, 42.76], [0.74, 3.47, 42.47], [1.61, 10.6, 42.32], [0.89, 0.85, 41.71], [6.34, 1.73, 41.47], [3.61, 0.79, 41.04], [2.02, 9.68, 40.88], [0.65, 3.87, 40.72], [8.64, 11.68, 40.65], [1.46, 5.4, 40.64], [0.65, 6.93, 40.56], [2.03, 1.11, 40.4], [8.21, 3.72, 40.24], [1.72, 2.76, 39.82], [0.87, 9.92, 39.57], [1.58, 0.12, 39.04], [0.73, 7.28, 38.8], [8.07, 0.03, 38.38], [5.03, 2.64, 38.21], [1.8, 3.11, 38.05], [3.03, 10.95, 37.97], [0.99, 4.65, 37.97], [1.81, 6.17, 37.9], [0.43, 0.36, 37.73], [3.45, 2.96, 37.57], [0.72, 2.02, 37.14], [1.56, 9.19, 36.9], [0.89, 11.96, 36.38], [1.74, 6.54, 36.13], [3.61, 11.9, 35.71], [6.63, 1.9, 35.54], [0.65, 2.39, 35.38], [4.03, 3.9, 35.31], [1.46, 3.91, 35.3], [0.65, 5.45, 35.22], [2.03, 12.22, 35.07], [8.21, 2.24, 34.9], [1.72, 1.27, 34.48], [5.52, 2.16, 34.18], [1.6, 11.29, 33.65], [0.76, 5.82, 33.47], [3.51, 4.9, 33.18], [4.99, 1.17, 32.81], [1.73, 1.62, 32.73], [7.6, 3.1, 32.61], [0.98, 3.17, 32.69], [1.87, 4.66, 32.69], [0.38, 11.53, 32.39], [3.38, 1.56, 32.24], [0.65, 0.62, 31.73], [1.48, 7.6, 31.4], [0.82, 10.52, 31.05], [2.11, 4.88, 30.95], [8.27, 4.41, 30.68], [2.12, 6.52, 30.15], [0.47, 1.09, 29.94], [3.76, 2.78, 30.16], [1.16, 2.69, 29.65], [0.65, 4.34, 29.98], [1.96, 10.98, 29.83], [8.05, 0.86, 29.51], [1.63, 12.57, 29.11], [0.81, 5.9, 29.09], [5.31, 9.39, 46.76], [6.55, 2.72, 46.58], [8.15, 8.31, 46.37], [6.75, 4.21, 45.8], [5.28, 11.08, 46.07], [3.81, 7.38, 46.09], [5.84, 0.14, 46.37], [0.57, 8.02, 46.02], [6.68, 8.89, 45.74], [3.64, 11.22, 45.45], [6.63, 10.52, 45.0], [5.45, 4.98, 44.99], [6.07, 7.83, 44.47], [0.67, 8.63, 44.2], [3.42, 7.85, 43.73], [4.99, 4.02, 43.57], [6.48, 10.89, 43.3], [7.66, 6.18, 43.35], [5.63, 12.41, 43.28], [1.78, 7.66, 43.2], [5.02, 8.13, 43.09], [8.11, 10.67, 42.76], [5.35, 9.77, 42.47], [6.22, 4.3, 42.32], [5.5, 7.15, 41.71], [1.74, 8.03, 41.47], [8.22, 7.09, 41.04], [6.63, 3.39, 40.88], [5.25, 10.17, 40.72], [4.03, 5.39, 40.65], [6.07, 11.69, 40.64], [5.26, 0.63, 40.56], [6.64, 7.4, 40.4], [3.6, 10.02, 40.24], [6.33, 9.05, 39.82], [5.48, 3.63, 39.57], [6.19, 6.41, 39.04], [5.34, 0.99, 38.8], [3.46, 6.32, 38.38], [0.42, 8.93, 38.21], [6.41, 9.41, 38.05], [7.63, 4.65, 37.97], [5.6, 10.94, 37.97], [6.41, 12.47, 37.9], [5.04, 6.66, 37.73], [8.06, 9.25, 37.57], [5.33, 8.31, 37.14], [6.17, 2.89, 36.9], [5.5, 5.67, 36.38], [6.34, 0.25, 36.13], [8.22, 5.6, 35.71], [2.02, 8.2, 35.54], [5.25, 8.68, 35.38], [8.64, 10.2, 35.31], [6.07, 10.21, 35.3], [5.26, 11.74, 35.22], [6.64, 5.92, 35.07], [3.6, 8.53, 34.9], [6.33, 7.57, 34.48], [0.91, 8.44, 34.17], [6.23, 4.99, 33.65], [5.33, 12.14, 33.47], [8.09, 11.24, 33.2], [0.42, 7.45, 32.8], [6.39, 7.96, 32.75], [3.01, 9.44, 32.56], [5.6, 9.48, 32.7], [6.45, 10.99, 32.68], [5.02, 5.31, 32.41], [8.03, 7.77, 32.2], [5.22, 6.99, 31.82], [5.96, 1.46, 31.37], [5.46, 4.35, 31.0], [6.5, 11.33, 30.98], [3.55, 10.65, 30.42], [6.56, 0.32, 30.14], [5.18, 7.44, 30.01], [8.44, 8.09, 29.75], [5.71, 9.06, 29.54], [5.21, 10.71, 29.88], [6.78, 4.88, 29.98], [3.62, 6.98, 29.47], [6.57, 6.5, 29.46], [5.43, 12.23, 28.95]], "relaxed_positions_A": [[1.66, 8.37, 7.0], [6.26, 10.53, 7.0], [4.76, 4.06, 9.12], [0.15, 2.24, 9.12], [7.95, 8.19, 8.72], [3.35, 10.72, 8.73], [7.07, 11.72, 8.69], [2.46, 7.18, 8.69], [4.71, 7.32, 9.02], [0.1, 11.57, 9.02], [6.36, 1.27, 8.79], [1.75, 5.03, 8.78], [3.04, 1.6, 10.36], [7.65, 4.7, 10.36], [6.18, 10.69, 10.56], [1.56, 8.2, 10.56], [4.42, 8.47, 12.3], [9.02, 10.42, 12.3], [1.13, 5.4, 12.33], [5.74, 0.9, 12.33], [2.1, 0.91, 12.3], [6.71, 5.39, 12.3], [4.47, 5.08, 12.33], [9.08, 1.21, 12.32], [2.88, 11.38, 12.46], [7.48, 7.51, 12.47], [1.65, 8.25, 14.02], [6.26, 10.63, 14.02], [7.57, 4.34, 14.1], [2.96, 1.96, 14.1], [4.76, 4.08, 15.84], [0.16, 2.22, 15.84], [8.06, 7.33, 15.84], [3.45, 11.56, 15.84], [7.15, 11.63, 15.84], [2.54, 7.26, 15.84], [4.78, 7.39, 15.84], [0.18, 11.5, 15.84], [6.29, 1.13, 15.84], [1.68, 5.16, 15.84], [2.96, 1.96, 17.57], [7.57, 4.34, 17.57], [6.26, 10.63, 17.65], [1.65, 8.25, 17.65], [4.45, 8.51, 19.39], [9.06, 10.37, 19.39], [1.16, 5.26, 19.39], [5.77, 1.03, 19.39], [2.06, 0.97, 19.39], [6.67, 5.33, 19.39], [4.43, 5.2, 19.39], [9.04, 1.1, 19.39], [2.93, 11.46, 19.39], [7.54, 7.43, 19.39], [1.65, 8.25, 21.13], [6.26, 10.63, 21.13], [7.57, 4.34, 21.2], [2.96, 1.96, 21.2], [4.89, 4.1, 23.0], [0.16, 2.26, 22.97], [8.1, 7.4, 22.99], [3.43, 11.0, 22.82], [7.13, 11.62, 22.94], [2.66, 7.22, 22.89], [4.86, 7.44, 22.55], [0.16, 11.54, 22.72], [6.27, 1.11, 23.09], [1.8, 5.13, 22.92], [3.19, 11.77, 26.02], [7.74, 4.56, 24.74], [6.38, 10.42, 24.71], [1.9, 8.3, 24.72], [4.44, 8.79, 26.92], [0.09, 10.7, 25.88], [1.35, 5.27, 26.44], [6.21, 0.76, 26.61], [2.14, 0.71, 27.37], [6.66, 5.59, 26.5], [4.53, 5.78, 25.87], [0.27, 1.32, 26.15], [1.5, 9.4, 28.28], [7.8, 7.55, 26.64], [6.76, 3.78, 28.0], [3.49, 2.54, 27.23], [0.7, 3.1, 46.76], [1.94, 9.02, 46.58], [3.54, 2.02, 46.37], [2.14, 10.51, 45.8], [0.67, 4.79, 46.07], [8.42, 1.09, 46.09], [1.23, 6.44, 46.37], [5.17, 1.73, 46.02], [2.07, 2.6, 45.74], [8.25, 4.92, 45.45], [2.02, 4.23, 45.0], [0.84, 11.28, 44.99], [1.46, 1.54, 44.47], [5.28, 2.34, 44.2], [8.03, 1.56, 43.73], [0.38, 10.32, 43.57], [1.87, 4.6, 43.3], [3.05, 12.48, 43.35], [1.03, 6.12, 43.28], [6.39, 1.37, 43.2], [0.41, 1.83, 43.09], [3.5, 4.38, 42.76], [0.74, 3.48, 42.47], [1.61, 10.6, 42.32], [0.89, 0.86, 41.71], [6.34, 1.74, 41.47], [3.61, 0.8, 41.04], [2.02, 9.69, 40.88], [0.65, 3.88, 40.71], [8.64, 11.69, 40.64], [1.46, 5.4, 40.64], [0.65, 6.94, 40.56], [2.03, 1.11, 40.4], [8.21, 3.73, 40.24], [1.72, 2.76, 39.82], [0.87, 9.93, 39.57], [1.58, 0.12, 39.04], [0.73, 7.29, 38.8], [8.07, 0.03, 38.38], [5.03, 2.64, 38.21], [1.8, 3.12, 38.05], [3.03, 10.95, 37.97], [0.99, 4.65, 37.97], [1.81, 6.18, 37.9], [0.43, 0.36, 37.73], [3.45, 2.96, 37.57], [0.72, 2.02, 37.14], [1.56, 9.19, 36.9], [0.89, 11.97, 36.38], [1.74, 6.55, 36.13], [3.61, 11.9, 35.71], [6.63, 1.91, 35.54], [0.65, 2.39, 35.38], [4.03, 3.91, 35.31], [1.46, 3.92, 35.3], [0.65, 5.45, 35.22], [2.03, 12.22, 35.06], [8.21, 2.24, 34.9], [1.72, 1.28, 34.48], [5.52, 2.16, 34.17], [1.61, 11.3, 33.64], [0.75, 5.82, 33.46], [3.51, 4.9, 33.17], [4.98, 1.17, 32.81], [1.73, 1.61, 32.73], [7.61, 3.09, 32.62], [0.98, 3.17, 32.66], [1.87, 4.66, 32.69], [0.38, 11.53, 32.38], [3.38, 1.55, 32.24], [0.65, 0.62, 31.72], [1.48, 7.6, 31.39], [0.81, 10.52, 31.04], [2.11, 4.88, 30.94], [8.27, 4.4, 30.67], [2.12, 6.52, 30.14], [0.47, 1.1, 29.93], [3.76, 2.77, 30.16], [1.16, 2.69, 29.63], [0.65, 4.34, 29.98], [1.96, 10.98, 29.83], [8.05, 0.87, 29.51], [1.63, 12.57, 29.1], [0.81, 5.91, 29.09], [5.31, 9.4, 46.76], [6.55, 2.73, 46.58], [8.15, 8.32, 46.37], [6.75, 4.22, 45.8], [5.28, 11.08, 46.07], [3.81, 7.39, 46.09], [5.84, 0.14, 46.37], [0.57, 8.03, 46.02], [6.68, 8.9, 45.74], [3.64, 11.22, 45.45], [6.63, 10.53, 45.0], [5.45, 4.99, 44.99], [6.07, 7.83, 44.47], [0.67, 8.63, 44.2], [3.42, 7.86, 43.73], [4.99, 4.02, 43.57], [6.48, 10.9, 43.3], [7.66, 6.18, 43.35], [5.63, 12.41, 43.28], [1.78, 7.66, 43.2], [5.02, 8.13, 43.09], [8.11, 10.68, 42.76], [5.35, 9.77, 42.47], [6.22, 4.31, 42.32], [5.5, 7.15, 41.71], [1.74, 8.03, 41.47], [8.22, 7.09, 41.04], [6.63, 3.39, 40.88], [5.25, 10.17, 40.71], [4.03, 5.39, 40.64], [6.07, 11.7, 40.64], [5.26, 0.64, 40.56], [6.64, 7.41, 40.4], [3.6, 10.02, 40.24], [6.33, 9.06, 39.82], [5.48, 3.63, 39.57], [6.19, 6.42, 39.04], [5.34, 0.99, 38.8], [3.46, 6.33, 38.38], [0.42, 8.94, 38.21], [6.41, 9.41, 38.05], [7.63, 4.66, 37.97], [5.6, 10.95, 37.97], [6.41, 12.47, 37.9], [5.04, 6.66, 37.73], [8.06, 9.26, 37.57], [5.33, 8.32, 37.14], [6.17, 2.9, 36.9], [5.5, 5.67, 36.38], [6.34, 0.25, 36.13], [8.22, 5.61, 35.71], [2.02, 8.2, 35.54], [5.25, 8.69, 35.38], [8.64, 10.2, 35.31], [6.07, 10.21, 35.3], [5.26, 11.75, 35.22], [6.64, 5.92, 35.06], [3.6, 8.54, 34.9], [6.33, 7.58, 34.48], [0.92, 8.45, 34.17], [6.23, 5.0, 33.64], [5.33, 12.14, 33.47], [8.09, 11.24, 33.19], [0.42, 7.45, 32.8], [6.39, 7.96, 32.74], [3.01, 9.45, 32.57], [5.6, 9.48, 32.68], [6.45, 10.99, 32.68], [5.02, 5.31, 32.41], [8.03, 7.77, 32.2], [5.22, 6.99, 31.81], [5.95, 1.46, 31.37], [5.46, 4.35, 30.99], [6.5, 11.34, 30.98], [3.55, 10.65, 30.42], [6.56, 0.33, 30.14], [5.19, 7.44, 30.0], [8.45, 8.1, 29.76], [5.72, 9.06, 29.54], [5.21, 10.72, 29.88], [6.78, 4.89, 29.97], [3.62, 6.99, 29.46], [6.57, 6.5, 29.44], [5.43, 12.23, 28.94]], "largest_force_eV_per_A": 0.054}, "notes_on_the_results": {"warnings": ["Rb₂ZnCl₄'s bare levels, and so the dipole, are those of its partly filled plane, and may be far from a real surface's. So may the line-up, where the crystals hardly bond.", "The joined cell has rearranged, moving an atom of Cl in Rb₂ZnCl₄ by 3.1 Å, and another search could end elsewhere.", "The crystals have begun to react or mix, and the values include that. These atoms have lost at least half of their shortest bonds to their own crystal, and are bonded to the other: 1 Cl of Rb₂ZnCl₄ (from Zn to Al).", "In the joined cell, through much of the slab of Rb₂ZnCl₄, some distances between neighbours have changed by about 0.4 Å beyond any strain, so it may no longer have the structure that is named.", "Alone, the slab of SrAl₄O₇ has rearranged, moving an atom of O by 1.8 Å. Its bare levels are that slab's, and the work is measured against it."]}, "run_times": ["structure search with the learned potential PET-MAD and D3 (252 atoms): 895 s on 16 vCPUs (Intel Xeon).", "r²SCAN+rVV10 potentials and edges of a bulk crystal in our DFT code, 2 runs (24 to 28 atoms): 6 to 13 s each on 16 vCPUs (AMD EPYC).", "HSE06 band edges of a bulk crystal in our DFT code (28 atoms): 16 s on 60 vCPUs (Intel Xeon).", "HSE06 band edges of a bulk crystal in our DFT code (24 atoms): 15 s on 16 vCPUs (AMD EPYC).", "r²SCAN+rVV10 relaxation of a slab in our DFT code, 3 runs (84 to 252 atoms): 34 to 321 s each on 16 vCPUs (AMD EPYC).", "r²SCAN+rVV10 single point of a slab in our DFT code, 3 runs (84 to 252 atoms): 48 to 213 s each on 16 vCPUs (AMD EPYC)."]}